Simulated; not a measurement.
{"formula": "Ca(AsF6)2", "space_group": "I-42d", "property": "elastic stiffness", "method": {"name": "r²SCAN, from the stresses under strains of about 1% with the atoms relaxed, at 0 K", "program": "dft", "known_error": "In our tests of r²SCAN on semiconductors and insulators without moments, the bulk modulus was typically 6% from the measured one (167 crystals), and the shear modulus 4%, mostly too high (57)."}, "notes": ["The constants are the independent ones, in Voigt's notation, with x along a and y in the plane of a and b.", "The remaining notes are on the crystal's structure and ground state.", "The gap of a halide in r²SCAN is typically 25 to 35% too narrow, by our tests."], "caution": "Some of these results are doubtful; see the notes after them.", "structure": {"cell": {"a": 7.779, "c": 15.618}, "sites": [["Ca", "4a", 0, 0, 0], ["As", "8c", 0, 0, 0.2197], ["F", "16e", 0.0413, 0.1459, 0.8643], ["F", "16e", 0.0454, 0.1538, 0.7069], ["F", "16e", 0.063, 0.2186, 0.2165]], "relaxed_in": "r²SCAN", "starting_structure": "a guess, made by putting other elements into another crystal's structure, and relaxing or resizing it with learned potentials"}, "values": {"bulk_modulus_GPa": null, "shear_modulus_GPa": null, "young_modulus_GPa": null, "poisson_ratio": null, "elastically_stable": null, "elastic_constants_GPa": {"C11": 24.0, "C12": 4.9, "C13": 4.1, "C33": 28.3, "C44": 4.9, "C66": 0.1}, "density_g_per_cm3": 2.94}, "ground_state": {"method": "r²SCAN", "program": "dft", "energy_above_hull_meV_per_atom": 0, "magnetic_order": "none"}, "notes_on_the_results": {"notes": ["Hill's mean would give a bulk modulus of 11.4 GPa and a shear modulus of 3.4 GPa. Those may be far off, and don't count as results, since the strain ε₆ costs too little to tell whether the crystal is mechanically stable.", "The remaining notes are on the crystal's structure and ground state.", "Learned potentials relaxed some other structures of this formula and put them higher, and DFT didn't calculate them, so one may still be lower."]}, "run_times": {"this_property": ["r²SCAN relaxation in a fixed cell for the elastic constants, 5 runs (30 atoms, 36 k-points): from 15 s (2 steps) to 47 s (5 steps) on 16 vCPUs (AMD EPYC), summing to 2.6 min."]}}